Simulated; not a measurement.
{"formula": "K2SnBr4", "space_group": "P2_12_12", "property": "orbital make-up of the electronic states", "method": {"name": "r²SCAN+rVV10, with Löwdin's projections of the states", "program": "our DFT code", "known_error": "In our tests on 61 crystals, our DFT code and VASP agreed within 0.05 eV on a centre and 1 point on a share nine times in ten, but another choice of orbitals often changes a share by 10 to 60% of itself, and typically moves a centre by 0.1 eV, or by 0.3 for an early metal's d and 0.7 for a metal's p."}, "notes": ["Our DFT code projects the states on free atoms' orbitals, made orthogonal by Löwdin's method, and our own script averages over energy, so counts and shares are approximate.", "A shell's centre is the mean energy of the middle 80% of its filled states, over all its element's atoms, and its marks are the means around their 10% and 90% points. Its count includes its share of the bonds, so a formally empty shell has one too.", "Energies are from the valence-band top, and states are counted down to −17 eV. A shell may have gaps between its marks, so its centre is a mean and needn't be a level. Weight in a distant band can pull a mark far out, and the centre too.", "The shares of the highest filled and the lowest empty state are means over any states that are degenerate with them. Those within 0.3 eV can differ, since a flatter band nearby can outweigh that state.", "The rest of the states lies in shells that aren't named, such as most elements' outer s, or in no orbital, as between the atoms. Most metals' empty p shells aren't projected on, so their neighbours' counts and shares take in part of that weight.", "These states are calculated without spin–orbit coupling, which would split Br 4p and Sn 5p.", "The remaining notes are on the crystal's structure and ground state.", "The gap of a halide in r²SCAN+rVV10 is typically 25 to 35% too narrow, by our tests."], "structure": {"cell": {"a": 8.145, "b": 13.077, "c": 4.55}, "sites": [["K", "4c", 0.0895, 0.3172, 0.0005], ["Sn", "2a", 0, 0, 0.5141], ["Br", "4c", 0.1322, 0.7913, 0.5027], ["Br", "4c", 0.2342, 0.0502, 0.9867]], "relaxed_in": "r²SCAN+rVV10", "starting_structure": "a guess, made by putting other elements into another crystal's structure, and relaxing or resizing it with learned potentials"}, "values": {"filled_shells": {"K 3p": {"electrons_per_atom": 6.0, "centre_eV": -12.95, "lower_mark_eV": -13.0, "upper_mark_eV": -12.8}, "Sn 5s": {"electrons_per_atom": 2.0, "centre_eV": -5.02, "lower_mark_eV": -6.9, "upper_mark_eV": -0.3}, "Sn 5p": {"electrons_per_atom": 1.4, "centre_eV": null, "lower_mark_eV": null, "upper_mark_eV": -2.6}, "Br 4p": {"electrons_per_atom": 5.6, "centre_eV": -2.23, "lower_mark_eV": -3.4, "upper_mark_eV": -1.3}}, "shares_within_0.3_eV_of_the_valence_band_top_percent": {"Br 4p": 71, "Sn 5s": 27, "the rest": 1}, "shares_within_0.3_eV_of_the_conduction_band_bottom_percent": {"Sn 5p": 77, "Br 4p": 10, "the rest": 13}, "shares_of_the_highest_filled_state_percent": {"Br 4p": 72, "Sn 5s": 27, "the rest": 1}, "shares_of_the_lowest_empty_state_percent": {"Sn 5p": 75, "Br 4p": 8, "the rest": 17}}, "ground_state": {"method": "r²SCAN+rVV10", "program": "our DFT code", "energy_above_hull_meV_per_atom": 11, "magnetic_order": "none"}, "notes_on_the_results": {"notes": ["Part of Sn 5p lies far down, among the s bands, which pull its lower mark down to −13.8 eV, and can pull its centre too, which comes out at −4.13 eV, so neither is given as a value.", "The highest energy at which K 3p holds most of the states is −12.76 eV, and the next band begins 6.10 eV above that.", "The remaining notes are on the crystal's structure and ground state.", "The crystal's relaxation began in space group P2 with 14 atoms in the primitive cell, and ended within 0.03 Å of the higher symmetry of space group P2_12_12."]}, "run_times": {"this_property": ["Our DFT code, r²SCAN+rVV10 single point with density of states (14 atoms, 54 k-points, 420-point k-mesh for the density of states): 99 s on 16 vCPUs (Intel Xeon)."]}}